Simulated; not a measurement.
{"what": "One Ar atom of 15 eV hits Si(100)-(2×1), with one Cl on each dimer atom, along the normal, as an ion from a plasma would", "aimed_at": "a point 0.1 Å from the highest Si atom", "series": "Other records change one of the energy, the projectile, the angle, the aim and the surface.", "method": "Born–Oppenheimer dynamics on r²SCAN forces from plane-wave PAW DFT in VASP, at a cutoff of 400 eV, with the PAW files Si_GW, H_GW, Cl_h and Ar_GW, the Γ point, Gaussian smearing of 0.08 eV and no dipole correction. Our script moved the atoms by velocity Verlet, with a varying time step. The slab was relaxed in r²SCAN, to forces of 0.03 eV/Å, and starts at rest, with no thermal or zero-point motion. The Ar arrives as a neutral atom with 15 eV far from the surface, and stands for an ion that has been neutralised on its way in. The atoms at the slab's back are on weak springs, with friction and a mass of at least 16 daltons, so that they take up the shock as a deep solid would. Atoms over 6.1 Å to the side of the first contact have a weaker friction, which takes up what would have spread sideways, unless the projectile has touched them or they're off their sites. Spin-polarised states are tried as atoms come loose. They're also tried every 70 steps while a bond is broken. If a trial's state is lower, and the atom or group that gains the moment is loose, that gets the difference back as motion, having been pulled back by too high a state. Otherwise the difference is lost. Whatever comes clear of the slab is taken out of the cell, and its energy is corrected for the rest of its way by calculating it and the slab apart. The run ends 60 fs after the last atom had 1 eV or was on its way out, or at a limit of time or steps. It goes on for up to 510 fs after the hardest collision while a halogen, or a projectile heavier than He, is driven in and most of the energy is potential, since it may then rebound. If a bond has changed, an atom other than H is over 2 Å from its place, or the slab has gained or lost an atom, it's then relaxed with its back held, which is a sudden quench.", "surface": "The slab was cut from the bulk crystal, with 7 atomic layers and an H-capped back. The lowest 2 layers and their H are held. For this impact it was repeated sideways, to 2 times the area and thickened by 2.7 Å of its crystal. The cell is Si₁₄₄Cl₁₆H₃₂, over 236 Å², and 13.6 Å thick. Here only 64 atoms count as its back, and the rest are free.", "known_errors": "This is one trajectory, and no yield or mean. The first collision changes smoothly with the aim and the energy, but what leaves and what damage stays can change wholly with a shift of a few tenths of an Å, as a real surface's vibrations would bring. The surface is undamaged, where one under a plasma is soon disordered. The electrons stay in their ground state, so an ion's neutralisation energy and any heating of the electrons are left out. Along the part of its path that lies no more than 1 Å outside the slab, Lindhard and Scharff's formula puts the projectile's loss to them at 0.1 eV (under 1% of its energy), which is only a rough guide for so slow an atom. The usual cells' sizes and frictions were tested with the learned potential NEP89 and a ZBL repulsion, on 780 impacts of Ar at 25 to 75 eV on 13 surfaces, against cells of about 800 to 1,500 atoms, which for the amorphous ones were wider but no deeper. The projectile's fate was the same in 97%, and the energy that it kept differed by a mean 0.4% of the impact's. Where either cell lost an atom off its top, both lost as many in about 70%. The counts of broken bonds differed by 28% of their mean. This sort of impact hasn't been checked against measurements.", "depths": "Depths count down from the host's top, which is the highest atom of its own elements in the slab at rest, outside any loose molecule, and are negative above that. Bonds are judged by distance.", "first_atoms_near_the_line_of_flight_in_r²SCAN": [{"atom": "Cl", "depth_Å": -1.93, "off_the_line_by_Å": 0.75, "bonded_to": "1 Si", "its_shortest_bond_Å": 2.06, "Bader_charge_e": -0.73}, {"atom": "Si", "depth_Å": 0.0, "off_the_line_by_Å": 0.1, "bonded_to": "3 Si and 1 Cl", "its_shortest_bond_Å": 2.06, "Bader_charge_e": 0.68}, {"atom": "Si", "depth_Å": 1.21, "off_the_line_by_Å": 1.95, "bonded_to": "4 Si", "its_shortest_bond_Å": 2.35}, {"atom": "Si", "depth_Å": 4.02, "off_the_line_by_Å": 1.18, "bonded_to": "4 Si", "its_shortest_bond_Å": 2.33}], "outcome_in_r²SCAN": "The Ar is reflected, and keeps 0.13 eV (0.9% of its energy). Nothing else leaves within 505 fs. Once relaxed, atoms of the slab that have moved by over 1 Å: 1 Si and 4 Cl (the deepest began level with the host's top). The furthest move is 3.70 Å. Bonds between its remaining atoms that are broken: 2 Si–Si and 2 Si–Cl. New ones: 3 Si–Cl (2.08 to 2.46 Å).", "the_trajectory_in_r²SCAN": {"fs": 505, "steps": 185, "the_projectile's_greatest_depth_Å": -2.62, "its_closest_approaches_Å": {"Cl": 1.86, "Si": 3.02}, "what_came_clear": [{"what": "Ar", "through": "the top", "clear_after_fs": 445, "kinetic_energy_far_away_eV": 0.13, "degrees_from_the_normal": 11, "turned_by_degrees": 169, "cost_of_the_rest_of_its_way_when_taken_out_eV": 0.02}], "greatest_kinetic_energy_of_one_of_the_slab's_atoms_eV": {"Si": {"in_the_trajectory": 1.68, "from_a_head-on_collision_of_two_free_atoms": 14.54}, "Cl": {"in_the_trajectory": 8.73, "from_a_head-on_collision_of_two_free_atoms": 14.95}}, "where_the_energy_is_at_the_end_eV": {"the_motion_of_all_that_left": 0.13, "the_motion_of_all_that_stayed": 3.61, "potential_energy": 6.92, "taken_up_by_friction": 4.31, "lost_by_the_total's_error": 0.02}, "some_steps": {"columns": ["fs", "the projectile's depth, Å", "its kinetic energy, eV", "its nearest atom, Å", "the slab's kinetic energy, eV", "the potential energy, eV"], "rows": [[1.3, -5.53, 15.01, "Cl 3.67", 0.0, -0.01], [8.9, -4.88, 14.94, "Cl 3.04", 0.0, 0.07], [16.6, -4.23, 14.0, "Cl 2.43", 0.02, 1.0], [25.1, -3.59, 8.85, "Cl 1.93", 0.87, 5.33], [29.3, -3.35, 5.33, "Cl 1.86", 2.82, 6.93], [38.8, -3.04, 2.8, "Cl 2.25", 8.57, 3.63], [58.0, -2.76, 1.66, "Cl 2.44", 9.75, 3.6], [99.9, -2.63, 0.18, "Si 3.29", 6.04, 8.79], [183.9, -2.87, 0.14, "Cl 3.25", 3.99, 10.38], [267.9, -3.41, 0.15, "Cl 3.48", 4.94, 8.49], [351.9, -4.14, 0.16, "Cl 3.85", 4.04, 8.31], [435.9, -4.86, 0.15, "Cl 4.06", 3.24, 8.07], [477.9, null, null, null, 3.66, 7.22]]}}, "the_hardest_collision": {"about": "The step with the greatest force on the projectile, before anything had left. Its potential energy counts from the slab at rest and the projectile far away, and is a single point in each method on r²SCAN's structures. ", "fs": 29.3, "depth_Å": -3.35, "nearest_atom": "Cl", "distance_Å": 1.86, "r²SCAN_force_eV_per_Å": 19.0, "the_projectile's_kinetic_energy_eV": 5.33, "potential_energy_eV": {"r²SCAN": 6.93, "r²SCAN+rVV10": 6.82, "PBEsol": 6.4, "RPBE": 7.09}, "the_methods'_spread": "0.69 eV, which is 5% of the impact's energy", "potential_energy_in_tests_eV": {"r²SCAN with a cutoff of 600 eV": 6.9}}, "afterwards": {"about": "The slab was relaxed in r²SCAN to forces of 0.06 eV/Å, which can leave a few tenths of an eV of strain. The lasting energy is that of this slab, and of each atom or group that was taken out, relaxed and at rest, over the untouched slab's and the free projectile's. The other methods' are single points on r²SCAN's structures. One k-point couples the damage to its periodic images, so each method's value includes +0.23 eV, by which a shifted 2×2 mesh changes r²SCAN's on the same structures.", "lasting_energy_eV (negative is downhill)": {"r²SCAN": 4.78, "r²SCAN+rVV10": 4.63, "PBEsol": 4.13, "RPBE": 5.01}, "methods_on_its_sign": "they agree", "starting_places_with_no_like_atom_within_1_Å": "1 Si and 4 Cl", "the_furthest_moves_of_over_1_Å": ["Cl from -0.59 0.46 1.93 to -3.64 2.01 0.52", "Cl from -3.33 3.20 1.94 to -0.74 2.86 1.64", "Cl from 2.11 -2.23 1.94 to 3.49 -3.54 1.10", "Si from -3.82 3.69 0.00 to -2.45 4.03 1.24", "Cl from 4.85 -4.97 1.93 to 5.39 -6.09 1.66"]}, "starting_structure": {"about": "36 atoms at and beneath the first contact, relaxed in r²SCAN. All places are in Cartesian Å, with x and y from the aim, and z from the host's top. The line of flight crosses x = y = 0 at z = 0.00.", "cell": [[10.872, 10.872, 0.0], [-10.872, 10.872, 0.0], [0.0, 0.0, 27.6]], "r²SCAN_gap_on_these_k-points_eV": 1.22, "atoms": ["Cl 2.11 -2.23 1.94", "Cl -3.33 3.20 1.94", "Cl 4.82 0.48 1.94", "Cl -0.61 -4.95 1.94", "Cl -0.59 0.46 1.93", "Cl 2.13 3.18 1.93", "Cl -3.31 -2.25 1.93", "Si 1.62 -1.74 0.00", "Si 4.33 0.97 0.00", "Si -1.10 -4.46 0.00", "Si -3.82 3.69 0.00", "Si -0.09 -0.03 0.00", "Si 2.62 2.68 0.00", "Si -2.81 -2.75 0.00", "Si 3.41 -0.82 -1.21", "Si 0.69 -3.54 -1.21", "Si -2.02 4.61 -1.21", "Si -4.74 1.90 -1.21", "Si 0.83 1.76 -1.21", "Si -1.89 -0.96 -1.21", "Si 3.55 4.48 -1.21", "Si -4.61 -3.67 -1.21", "Si -0.60 3.19 -2.45", "Si -3.32 0.47 -2.45", "Si 4.84 -2.25 -2.45", "Si 2.12 -4.96 -2.45", "Si 2.12 0.47 -2.69", "Si -0.59 -2.25 -2.69", "Si -1.96 1.83 -3.84", "Si 0.76 4.54 -3.84", "Si -4.67 -0.89 -3.84", "Si 0.77 -0.89 -4.02", "Si 3.48 1.82 -4.02", "Si -1.95 -3.61 -4.02", "Si -0.62 0.49 -5.29", "Si 2.15 -2.28 -5.29"]}, "run_times": ["r²SCAN relaxation in VASP (192 atoms): 1,309 s on 32 vCPUs (AMD EPYC).", "single points of a free atom or molecule in VASP, in several spin states (r²SCAN), 2 runs (1 atoms): 32 to 34 s each on 16 vCPUs (AMD EPYC, Intel Xeon).", "a leg of a r²SCAN trajectory in VASP, 3 runs (193 atoms): 4,420 to 7,560 s each on 32 vCPUs (AMD EPYC).", "single points in VASP (r²SCAN, r²SCAN+rVV10, PBEsol, RPBE), 3 runs (192 to 193 atoms): 322 to 635 s each on 32 vCPUs (AMD EPYC, Intel Xeon).", "single points of a free atom or molecule in VASP, in several spin states (r²SCAN, r²SCAN+rVV10, PBEsol, RPBE) (1 atoms): 54 s on 16 vCPUs (AMD EPYC).", "r²SCAN relaxation in VASP, after an impact (192 atoms): 2,235 s on 32 vCPUs (AMD EPYC).", "single point in VASP (r²SCAN), 4 runs (192 to 193 atoms): 288 to 911 s each on 32 vCPUs (AMD EPYC, Intel Xeon).", "r²SCAN single point in VASP, with Bader's charges by critic2 (192 atoms): 836 s on 32 vCPUs (Intel Xeon)."]}